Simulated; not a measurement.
{"material": "I4/mmm ZrAl₃(001) on Fm-3m CaF₂(111)", "family": "metals on semiconductors and insulators", "design": {"substrate": "CaF2", "film": "ZrAl3", "fit": 1}, "method": "One abrupt interface between two stoichiometric slabs in vacuum, at 0 K, with the film strained to the substrate. Indices are on the axes of each space group's standard setting. Each crystal was relaxed beforehand in r²SCAN+rVV10 in VASP. The learned potential PET-MAD ranked its faces and endings, and with D3 chose the arrangement, and but for magnetic metals and some other magnets set the film's thinning and inner displacements and each slab's far face, which DFT holds as they are. r²SCAN+rVV10 in our DFT code (PAW, 480 eV, dipole correction) relaxed up to 6 Å on each side of the interface, and the same atoms of each slab alone, for up to three pairs of endings. The values are those of the pair with the highest work of separation less the cost of its two cuts, which is the potential's less what the bare slabs gain in DFT. Band edges are those of the unstrained bulk crystals in HSE06, plus any spin–orbit shift from r²SCAN in VASP, lined up by the atoms' potentials in each slab's middle, and followed to the interface along any field there.", "check_against_measurements": {"summary": "The barriers were compared with published measurements on 249 pairs, whatever face was measured and with a pair's two barriers related by its measured gap, and were 0.45 eV off for electrons and 0.53 for holes (root mean square), with the largest misses on wide gaps. Their differences between two substrates under one metal beat predicting none, though for electrons only narrowly without the gaps of over 5 eV, but those between two metals on one substrate didn't: they were 0.44 eV off against 0.38, though 70% of those measured at 0.2 eV or more had the right sign. The works were compared with those of 62 pairs, mostly from liquid drops on ceramics or glass and then raised by 28% (the median by which the solid metals' calculated surface energies exceed their liquids' measured surface tensions), and were 0.76 J/m² too high on average, most of all on nitrides, SiC and diamond, and their differences were worse than predicting none (1.04 against 0.54 J/m²). The dipole is unchecked. Where two metals' barriers were calculated to differ by 0.65 eV or more, the measured difference was typically a third of that, so a ranking of metals is the calculation's, and may not hold in real contacts. The 25 electron barriers that were calculated at 0.6 eV or less, with 1.5 eV or more for holes, were 0.5 eV too low on average. About a fifth of the library was added after this comparison: most of its magnets, ordered alloys and semimetals, every crystal of over 24 atoms, and those with Pr, Nd or a noble gas. Eleven electron barriers with those metals, seven of them Cr's, were then 0.77 eV off, or 0.43 without Cr on BN, which was 2.2 eV too low. Three more were stopped unfinished.", "properties": {"electron barrier": {"bar": "missed, with an error in a change of substrate of 0.63 eV, against a bar of 0.40 and 1.31 for predicting no change", "least_change_taken_as_resolved": "0.65 eV"}, "hole barrier": {"bar": "missed, with an error in a change of substrate of 0.80 eV, against a bar of 0.40 and 1.71 for predicting no change", "least_change_taken_as_resolved": "0.8 eV"}}, "failed": {"a barrier's change between two metals on one substrate": "an error of 0.44 eV, against a bar of 0.40 and 0.38 for predicting no change", "work of separation": "an error in a change of 1.04 J/m², against a bar of 0.45 and 0.54 for predicting no change"}}, "known_limit": "Against measurements of liquid metals on crystals with a gap, this method's works of separation did worse than predicting no change. They are those of ideal, clean faces, and can be many times the measured ones, above all on diamond, SiC and nitrides. Our DFT code often warns that a k-mesh, which is shifted off Γ, lacks the crystal's symmetry. For 107 bulk crystals with that warning, the HSE06 gaps were within 0.1 eV of VASP's. Its effect on the slabs is untested.", "warnings": ["Nothing tests how far the two crystals would react in time, or whether this interface could be grown. Other faces, endings or oxygen contents can give very different values."], "substrate": {"formula": "CaF2", "space_group": "Fm-3m", "lattice_lengths_A": [5.427, 5.427, 5.427], "face": "(111)", "cells_in_the_ending": 1, "outer_planes_before_relaxing": "F, Ca at 0.8 Å, F at 1.6 Å", "on_the_relaxed_bare_face": "each element's outermost atom lies at a depth of 0.0 Å for F and 0.8 Å for Ca", "hse06_gap_eV": 9.49, "r2scan_rvv10_gap_without_spin_orbit_coupling_eV": 7.94, "spin_orbit_coupling_included": false, "bare_ionisation_energy_eV": 9.65, "bare_electron_affinity_eV": 0.16}, "film": {"formula": "ZrAl3", "space_group": "I4/mmm", "lattice_lengths_A": [3.994, 3.994, 17.179], "face": "(001)", "cells_in_the_ending": 1, "outer_planes_before_relaxing": "ZrAl, Al₂ at 2.2 Å", "on_the_relaxed_bare_face": "each element's outermost atom lies at a depth of 0.0 Å for Al and 0.2 Å for Zr", "note": "The lattice lengths are the unstrained crystal's, and the bare levels the strained film's.", "bare_work_function_eV": 4.25}, "fit": "5 cells of ZrAl₃(001) on 6 of CaF₂(111), with [010] along [10-1], in 76.5 Å² and 188 atoms; the film is strained by −0.1% and −3.9% in the plane and +1.4% along its normal", "values": {"electron_barrier_eV": 2.48, "hole_barrier_eV": 7.01, "work_of_separation_J_per_m2": 0.49, "shortest_distance_across_A": 2.21, "interface_dipole_eV": 1.61}, "standard_errors": {}, "definitions": {"electron_barrier_eV": "The substrate's conduction edge less the Fermi level.", "hole_barrier_eV": "The Fermi level less the substrate's valence edge.", "work_of_separation_J_per_m2": "The energy to part the interface into two relaxed slabs, with the film still strained.", "shortest_distance_across_A": "The shortest distance between an atom of the substrate and one of the film.", "interface_dipole_eV": "How far joining raises the film's levels against the substrate's, from where a common vacuum level puts them."}, "search": ["the learned potential PET-MAD, with D3's dispersion, relaxed 32 placings of 2 pairs of endings, and has a work of separation of 0.72 J/m² for this one", "CaF₂ ends, before relaxing and in one cell of its face, in F, Ca at 0.8 Å, F at 1.6 Å", "ZrAl₃ ends, before relaxing and in one cell of its face, in ZrAl, Al₂ at 2.2 Å"], "other_endings": ["in the same DFT with ZrAl₃ ending in Al₂, ZrAl at 2.2 Å, which ranks 0.04 J/m² behind: electron barrier 2.51 eV, hole barrier 6.98 eV, dipole +1.51 eV and work of separation 0.45 J/m², with a bare work function of 4.18 eV for ZrAl₃ and Al–F nearest across (its joined cell's furthest atom, of F, moved 0.77 Å)"], "bonding": "shortest distance across 2.21 Å (Zr–F, the film's atom first); contacts within 1.17 times their covalent radii and 0.7 Å of both atoms' shortest: Zr–F 6.5 per nm² at 2.21–2.71 Å, Al–Ca 2.6 per nm² at 3.39–3.40 Å", "structure": {"cell_A": [[3.837, 0.0, 0.0], [0.0, 19.94, 0.0], [0.0, 0.0, 48.0]], "symbols": "F Ca F F Ca F F Ca F F Ca F F Ca F F Ca F F Ca F F Ca F F Ca F F Ca F F Ca F F Ca F F Ca F F Ca F F Ca F F Ca F F Ca F F Ca F F Ca F F Ca F F Ca F F Ca F F Ca F F Ca F F Ca F F Ca F F Ca F F Ca F F Ca F F Ca F F Ca F F Ca F F Ca F F Ca F F Ca F F Ca F Al Al Al Zr Al Al Zr Al Al Al Al Zr Al Al Zr Al Al Al Al Zr Al Al Zr Al Al Al Al Zr Al Al Zr Al Al Al Al Zr Al Al Zr Al Al Al Al Zr Al Al Zr Al Al Al Al Zr Al Al Zr Al Al Al Al Zr Al Al Zr Al Al Al Al Zr Al Al Zr Al Al Al Al Zr Al Al Zr Al", "substrate_atoms": 108, "positions_from_the_learned_potential_A": [[0.0, 0.0, 6.53], [1.92, 1.11, 7.34], [0.0, 2.22, 8.13], [1.92, 1.11, 9.68], [3.83, 2.21, 10.46], [0.0, 19.94, 11.25], [0.0, 2.22, 12.82], [0.0, 0.0, 13.6], [1.92, 1.11, 14.39], [0.0, 0.0, 15.95], [1.92, 1.11, 16.74], [0.0, 2.22, 17.52], [1.91, 1.05, 19.13], [0.03, 2.19, 19.79], [3.73, 19.85, 20.74], [0.22, 2.12, 22.14], [3.65, 0.1, 23.04], [2.52, 1.78, 24.21], [1.92, 3.33, 6.53], [0.0, 4.43, 7.34], [1.92, 5.54, 8.13], [0.0, 4.43, 9.68], [1.92, 5.54, 10.46], [1.92, 3.32, 11.25], [1.92, 5.54, 12.82], [1.92, 3.32, 13.6], [0.0, 4.43, 14.39], [1.92, 3.32, 15.95], [3.84, 4.43, 16.74], [1.92, 5.54, 17.52], [0.06, 4.44, 19.1], [1.99, 5.56, 19.74], [2.0, 3.31, 20.56], [2.09, 5.57, 22.02], [2.05, 3.44, 22.79], [0.13, 4.39, 23.51], [0.0, 6.65, 6.53], [1.92, 7.75, 7.34], [0.0, 8.86, 8.13], [1.92, 7.75, 9.68], [3.83, 8.86, 10.46], [0.0, 6.64, 11.25], [0.0, 8.86, 12.82], [3.84, 6.65, 13.6], [1.92, 7.75, 14.39], [3.84, 6.65, 15.95], [1.92, 7.75, 16.74], [0.0, 8.86, 17.52], [1.94, 7.82, 19.11], [3.83, 8.87, 19.83], [0.1, 6.7, 20.6], [3.72, 8.73, 22.46], [0.22, 6.5, 22.87], [2.31, 6.81, 24.22], [1.92, 9.97, 6.53], [0.0, 11.08, 7.34], [1.92, 12.19, 8.13], [0.0, 11.08, 9.68], [1.92, 12.18, 10.46], [1.92, 9.97, 11.25], [1.92, 12.19, 12.82], [1.92, 9.97, 13.6], [0.0, 11.08, 14.39], [1.92, 9.97, 15.95], [3.84, 11.08, 16.74], [1.92, 12.19, 17.52], [3.81, 11.11, 19.19], [1.89, 12.2, 19.88], [1.86, 9.97, 20.82], [1.84, 12.18, 22.43], [1.69, 9.97, 23.09], [3.5, 10.91, 24.02], [0.0, 13.3, 6.53], [1.92, 14.4, 7.34], [0.0, 15.51, 8.13], [1.92, 14.4, 9.68], [3.83, 15.51, 10.46], [0.0, 13.29, 11.25], [0.0, 15.51, 12.82], [3.84, 13.29, 13.6], [1.92, 14.4, 14.39], [3.84, 13.29, 15.95], [1.92, 14.4, 16.74], [0.0, 15.51, 17.52], [1.9, 14.41, 19.21], [3.82, 15.52, 19.9], [3.8, 13.31, 20.84], [0.03, 15.56, 22.5], [3.83, 13.24, 23.15], [2.21, 14.44, 24.13], [1.92, 16.62, 6.53], [0.0, 17.72, 7.34], [1.92, 18.83, 8.13], [0.0, 17.72, 9.68], [1.92, 18.83, 10.46], [1.92, 16.61, 11.25], [1.92, 18.83, 12.82], [1.92, 16.62, 13.6], [0.0, 17.72, 14.39], [1.92, 16.62, 15.95], [3.84, 17.72, 16.74], [1.92, 18.83, 17.52], [3.8, 17.68, 19.16], [1.86, 18.81, 19.85], [1.92, 16.64, 20.87], [1.71, 18.96, 22.47], [1.89, 16.63, 23.18], [3.36, 18.05, 24.17], [0.91, 6.44, 41.46], [2.82, 8.43, 41.47], [2.82, 10.42, 39.31], [0.91, 8.43, 39.23], [2.83, 8.43, 37.16], [0.91, 6.44, 37.16], [0.91, 8.43, 35.1], [2.83, 6.44, 35.02], [2.83, 8.43, 32.83], [0.91, 6.44, 32.84], [0.92, 8.43, 30.69], [2.83, 6.44, 30.54], [0.93, 10.44, 28.48], [2.83, 8.45, 28.47], [2.9, 10.51, 26.38], [0.92, 8.51, 26.5], [0.91, 2.45, 41.46], [2.82, 4.44, 41.47], [2.82, 6.44, 39.31], [0.91, 4.44, 39.23], [2.83, 4.44, 37.16], [0.91, 2.45, 37.16], [0.91, 4.44, 35.1], [2.83, 2.45, 35.02], [2.83, 4.44, 32.83], [0.91, 2.45, 32.84], [0.91, 4.44, 30.67], [2.83, 2.45, 30.56], [0.9, 6.44, 28.46], [2.81, 4.43, 28.46], [2.78, 6.47, 26.33], [0.88, 4.41, 26.49], [0.91, 18.4, 41.46], [2.82, 0.45, 41.47], [2.82, 2.45, 39.31], [0.91, 0.45, 39.23], [2.83, 0.45, 37.16], [0.91, 18.4, 37.16], [0.91, 0.45, 35.1], [2.83, 18.4, 35.02], [2.83, 0.46, 32.83], [0.91, 18.4, 32.84], [0.91, 0.45, 30.71], [2.83, 18.39, 30.58], [0.9, 2.44, 28.47], [2.83, 0.43, 28.51], [2.8, 2.35, 26.33], [0.92, 0.37, 26.57], [0.91, 14.41, 41.46], [2.82, 16.41, 41.47], [2.82, 18.4, 39.31], [0.91, 16.41, 39.23], [2.83, 16.41, 37.16], [0.91, 14.41, 37.16], [0.91, 16.41, 35.1], [2.83, 14.41, 35.02], [2.83, 16.41, 32.83], [0.91, 14.41, 32.84], [0.92, 16.4, 30.72], [2.84, 14.41, 30.58], [0.92, 18.38, 28.52], [2.83, 16.4, 28.54], [2.87, 18.33, 26.38], [0.91, 16.38, 26.61], [0.91, 10.42, 41.46], [2.82, 12.42, 41.47], [2.82, 14.41, 39.31], [0.91, 12.42, 39.23], [2.83, 12.42, 37.16], [0.91, 10.42, 37.16], [0.91, 12.42, 35.1], [2.83, 10.42, 35.02], [2.83, 12.42, 32.83], [0.91, 10.42, 32.84], [0.92, 12.42, 30.71], [2.84, 10.43, 30.56], [0.91, 14.41, 28.52], [2.84, 12.44, 28.51], [2.78, 14.44, 26.38], [0.92, 12.47, 26.55]], "relaxed_positions_A": [[0.0, 0.0, 6.53], [1.92, 1.11, 7.34], [0.0, 2.22, 8.13], [1.92, 1.11, 9.68], [3.83, 2.21, 10.46], [0.0, 19.94, 11.25], [0.0, 2.22, 12.82], [0.0, 0.0, 13.6], [1.92, 1.11, 14.39], [0.0, 0.0, 15.95], [1.92, 1.11, 16.74], [0.0, 2.22, 17.52], [1.92, 1.06, 19.07], [0.05, 2.17, 19.82], [3.75, 19.87, 20.66], [0.24, 2.09, 22.1], [3.69, 0.09, 23.09], [2.5, 1.77, 24.14], [1.92, 3.33, 6.53], [0.0, 4.43, 7.34], [1.92, 5.54, 8.13], [0.0, 4.43, 9.68], [1.92, 5.54, 10.46], [1.92, 3.32, 11.25], [1.92, 5.54, 12.82], [1.92, 3.32, 13.6], [0.0, 4.43, 14.39], [1.92, 3.32, 15.95], [3.84, 4.43, 16.74], [1.92, 5.54, 17.52], [0.06, 4.42, 19.05], [2.0, 5.56, 19.76], [2.01, 3.31, 20.52], [2.11, 5.6, 21.97], [2.05, 3.45, 22.78], [0.14, 4.39, 23.34], [0.0, 6.65, 6.53], [1.92, 7.75, 7.34], [0.0, 8.86, 8.13], [1.92, 7.75, 9.68], [3.83, 8.86, 10.46], [0.0, 6.64, 11.25], [0.0, 8.86, 12.82], [3.84, 6.65, 13.6], [1.92, 7.75, 14.39], [3.84, 6.65, 15.95], [1.92, 7.75, 16.74], [0.0, 8.86, 17.52], [1.95, 7.82, 19.06], [3.83, 8.88, 19.88], [0.11, 6.69, 20.53], [3.78, 8.73, 22.32], [0.27, 6.53, 22.89], [2.3, 6.82, 24.13], [1.92, 9.97, 6.53], [0.0, 11.08, 7.34], [1.92, 12.19, 8.13], [0.0, 11.08, 9.68], [1.92, 12.18, 10.46], [1.92, 9.97, 11.25], [1.92, 12.19, 12.82], [1.92, 9.97, 13.6], [0.0, 11.08, 14.39], [1.92, 9.97, 15.95], [3.84, 11.08, 16.74], [1.92, 12.19, 17.52], [3.82, 11.1, 19.13], [1.9, 12.21, 19.94], [1.89, 9.97, 20.75], [1.85, 12.18, 22.3], [1.71, 9.99, 23.09], [3.57, 10.94, 23.82], [0.0, 13.3, 6.53], [1.92, 14.4, 7.34], [0.0, 15.51, 8.13], [1.92, 14.4, 9.68], [3.83, 15.51, 10.46], [0.0, 13.29, 11.25], [0.0, 15.51, 12.82], [3.84, 13.29, 13.6], [1.92, 14.4, 14.39], [3.84, 13.29, 15.95], [1.92, 14.4, 16.74], [0.0, 15.51, 17.52], [1.9, 14.42, 19.15], [3.82, 15.53, 19.97], [3.81, 13.32, 20.77], [0.01, 15.58, 22.38], [3.87, 13.24, 23.19], [2.12, 14.4, 23.95], [1.92, 16.62, 6.53], [0.0, 17.72, 7.34], [1.92, 18.83, 8.13], [0.0, 17.72, 9.68], [1.92, 18.83, 10.46], [1.92, 16.61, 11.25], [1.92, 18.83, 12.82], [1.92, 16.62, 13.6], [0.0, 17.72, 14.39], [1.92, 16.62, 15.95], [3.84, 17.72, 16.74], [1.92, 18.83, 17.52], [3.81, 17.68, 19.11], [1.86, 18.82, 19.91], [1.91, 16.65, 20.81], [1.75, 19.01, 22.37], [1.86, 16.6, 23.22], [3.4, 18.01, 24.06], [0.86, 6.41, 41.39], [2.78, 8.4, 41.4], [2.78, 10.4, 39.24], [0.86, 8.4, 39.17], [2.78, 8.4, 37.1], [0.86, 6.41, 37.09], [0.87, 8.4, 35.03], [2.78, 6.41, 34.95], [2.79, 8.4, 32.76], [0.87, 6.41, 32.77], [0.86, 8.4, 30.6], [2.78, 6.41, 30.46], [0.87, 10.42, 28.43], [2.78, 8.42, 28.39], [2.83, 10.48, 26.38], [0.86, 8.49, 26.34], [0.86, 2.42, 41.39], [2.78, 4.42, 41.4], [2.78, 6.41, 39.24], [0.86, 4.42, 39.17], [2.78, 4.42, 37.1], [0.86, 2.42, 37.09], [0.87, 4.42, 35.03], [2.78, 2.42, 34.95], [2.79, 4.42, 32.76], [0.87, 2.42, 32.77], [0.86, 4.42, 30.59], [2.78, 2.42, 30.47], [0.84, 6.42, 28.38], [2.76, 4.41, 28.38], [2.72, 6.46, 26.27], [0.82, 4.4, 26.36], [0.86, 18.37, 41.39], [2.78, 0.43, 41.4], [2.78, 2.42, 39.24], [0.86, 0.43, 39.17], [2.78, 0.43, 37.1], [0.86, 18.37, 37.09], [0.87, 0.43, 35.03], [2.78, 18.37, 34.95], [2.79, 0.43, 32.76], [0.87, 18.37, 32.77], [0.87, 0.43, 30.62], [2.79, 18.37, 30.5], [0.86, 2.41, 28.4], [2.79, 0.4, 28.43], [2.76, 2.34, 26.27], [0.88, 0.34, 26.47], [0.86, 14.39, 41.39], [2.78, 16.38, 41.4], [2.78, 18.37, 39.24], [0.86, 16.38, 39.17], [2.78, 16.38, 37.1], [0.86, 14.39, 37.09], [0.87, 16.38, 35.03], [2.78, 14.39, 34.95], [2.79, 16.38, 32.76], [0.87, 14.39, 32.77], [0.87, 16.38, 30.63], [2.78, 14.39, 30.5], [0.88, 18.35, 28.44], [2.79, 16.37, 28.45], [2.83, 18.3, 26.33], [0.87, 16.34, 26.45], [0.86, 10.4, 41.39], [2.78, 12.39, 41.4], [2.78, 14.39, 39.24], [0.86, 12.39, 39.17], [2.78, 12.39, 37.1], [0.86, 10.4, 37.09], [0.87, 12.39, 35.03], [2.78, 10.4, 34.95], [2.79, 12.39, 32.76], [0.87, 10.4, 32.77], [0.87, 12.39, 30.63], [2.79, 10.4, 30.48], [0.86, 14.39, 28.45], [2.79, 12.41, 28.44], [2.75, 14.39, 26.36], [0.87, 12.44, 26.39]], "largest_force_eV_per_A": 0.071}, "run_times": ["structure search with the learned potential PET-MAD and D3 (188 atoms): 468 s on 16 vCPUs (AMD EPYC).", "r²SCAN+rVV10 potentials and edges of a bulk crystal in our DFT code (3 atoms): 9 s on 16 vCPUs (Intel Xeon).", "HSE06 band edges of a bulk crystal in our DFT code (3 atoms): 5 s on 16 vCPUs (Intel Xeon).", "r²SCAN+rVV10 relaxation of a slab in our DFT code, 5 runs (80 to 188 atoms): 71 to 1,103 s each on 16 vCPUs (AMD EPYC, Intel Xeon).", "r²SCAN+rVV10 single point of a slab in our DFT code, 5 runs (80 to 188 atoms): 22 to 421 s each on 16 vCPUs (AMD EPYC, Intel Xeon)."]}